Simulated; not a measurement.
{"material": "P4₂/nmc HfO₂(101) on C2/m HgCdO₂(100)", "family": "junctions of semiconductors and insulators", "design": {"substrate": "HgCdO2", "film": "HfO2 P4_2/nmc", "fit": 1}, "method": "One abrupt interface between two stoichiometric slabs in vacuum, at 0 K, with the film strained to the substrate. Indices are on the axes of each space group's standard setting. Each crystal was relaxed beforehand in r²SCAN+rVV10 in VASP. The learned potential PET-MAD ranked its faces and endings, and with D3 chose the arrangement, and but for magnetic metals and some other magnets set the film's thinning and inner displacements and each slab's far face, which DFT holds as they are. r²SCAN+rVV10 in our DFT code (PAW, 480 eV, dipole correction) relaxed up to 6 Å on each side of the interface, and the same atoms of each slab alone, for up to three pairs of endings. The values are those of the pair with the highest work of separation less the cost of its two cuts, which is the potential's less what the bare slabs gain in DFT. Band edges are those of the unstrained bulk crystals in HSE06, plus any spin–orbit shift from r²SCAN in VASP, lined up by the atoms' potentials in each slab's middle, and followed to the interface along any field there.", "check_against_measurements": {"summary": "The valence offsets were compared with published measurements on 103 pairs, whatever face was measured, and the conduction offsets on 40, many of them derived from measured gaps. They were 0.91 and 0.93 eV off (root mean square). Half of the valence offsets were within 0.38 eV, but 19 missed by over 1 eV, and the worst by 3.9 eV. Sorted afterwards, those with a face that is said to be made neutral by a partly filled plane, or with a warning of a field, did no better than predicting no change, and those with a gap of over 6 eV were about 1.2 eV off. The work and the dipole are unchecked. About a fifth of the library was added after this comparison: most of its magnets, ordered alloys and semimetals, every crystal of over 24 atoms, and those with Pr, Nd or a noble gas.", "properties": {"valence offset": {"bar": "missed, with a mean error in a change of 0.92 eV, against a bar of 0.35 and 1.76 for predicting no change", "least_change_taken_as_resolved": "0.95 eV"}, "conduction offset": {"bar": "missed, with a mean error in a change of 0.70 eV, against a bar of 0.35 and 1.42 for predicting no change", "least_change_taken_as_resolved": "0.95 eV"}}}, "known_limit": "Our DFT code often warns that a k-mesh, which is shifted off Γ, lacks the crystal's symmetry. For 107 bulk crystals with that warning, the HSE06 gaps were within 0.1 eV of VASP's. Its effect on the slabs is untested.", "warnings": ["Nothing tests how far the two crystals would react in time, or whether this interface could be grown. Other faces, endings or oxygen contents can give very different values."], "substrate": {"formula": "HgCdO2", "space_group": "C2/m", "lattice_lengths_A": [6.019, 3.463, 6.466], "face": "(100)", "cells_in_the_ending": 1, "outer_planes_before_relaxing": "O, HgCd at 0.7 Å, O at 1.4 Å, O at 2.9 Å", "on_the_relaxed_bare_face": "each element's outermost atom lies at a depth of 0.0 Å for O, 0.5 Å for Hg and 0.6 Å for Cd", "hse06_gap_eV": 1.85, "r2scan_rvv10_gap_without_spin_orbit_coupling_eV": 0.79, "spin_orbit_coupling_included": true, "bare_ionisation_energy_eV": 6.46, "bare_electron_affinity_eV": 4.61}, "film": {"formula": "HfO2", "space_group": "P4_2/nmc", "lattice_lengths_A": [3.564, 3.564, 5.152], "face": "(101)", "cells_in_the_ending": 1, "outer_planes_before_relaxing": "O₂, Hf₂ at 0.9 Å, O₂ at 1.6 Å, O₂ at 3.1 Å", "on_the_relaxed_bare_face": "each element's outermost atom lies at a depth of 0.0 Å for O and 0.8 Å for Hf", "note": "The lattice lengths are the unstrained crystal's, and the bare levels the strained film's.", "hse06_gap_eV": 6.3, "r2scan_rvv10_gap_without_spin_orbit_coupling_eV": 5.16, "spin_orbit_coupling_included": true, "bare_ionisation_energy_eV": 8.55, "bare_electron_affinity_eV": 2.25}, "fit": "1 cell of HfO₂(101) on 1 of HgCdO₂(100), with [010] along [010], in 22.4 Å² and 74 atoms; the film is strained by +3.2% and −2.8% in the plane and +0.3% along its normal", "values": {"valence_offset_eV": -1.21, "conduction_offset_eV": 3.24, "work_of_separation_J_per_m2": 1.72, "shortest_distance_across_A": 2.13, "interface_dipole_eV": 0.88, "alignment": "straddling (type I), with the lower conduction edge in HgCdO₂ and the higher valence edge in HgCdO₂"}, "standard_errors": {}, "definitions": {"valence_offset_eV": "The film's valence edge less the substrate's.", "conduction_offset_eV": "The film's conduction edge less the substrate's.", "work_of_separation_J_per_m2": "The energy to part the interface into two relaxed slabs, with the film still strained.", "shortest_distance_across_A": "The shortest distance between an atom of the substrate and one of the film.", "interface_dipole_eV": "How far joining raises the film's levels against the substrate's, from where a common vacuum level puts them."}, "search": ["the learned potential PET-MAD, with D3's dispersion, relaxed 32 placings, and has a work of separation of 1.66 J/m² for this one", "HgCdO₂ ends, before relaxing and in one cell of its face, in O, HgCd at 0.7 Å, O at 1.4 Å, O at 2.9 Å", "HfO₂ ends, before relaxing and in one cell of its face, in O₂, Hf₂ at 0.9 Å, O₂ at 1.6 Å, O₂ at 3.1 Å"], "other_endings": [], "bonding": "shortest distance across 2.13 Å (Hf–O, the film's atom first); contacts within 1.17 times their covalent radii and 0.7 Å of both atoms' shortest: Hf–O 4.5 per nm² at 2.13 Å, O–Cd 4.5 per nm² at 2.23 Å", "structure": {"cell_A": [[3.463, 0.0, 0.0], [0.0, 6.466, 0.0], [0.0, 0.0, 56.0]], "symbols": "O Hg Cd O O Hg Cd O O Hg Cd O O Hg Cd O O Hg Cd O O Hg Cd O O Hg Cd O O Hg Cd O O O Hf Hf O O O O Hf Hf O O O O Hf Hf O O O O Hf Hf O O O O Hf Hf O O O O Hf Hf O O O O Hf Hf O O", "substrate_atoms": 32, "positions_from_the_learned_potential_A": [[1.73, 3.6, 6.76], [1.73, 5.49, 7.29], [3.46, 2.37, 7.39], [1.73, 0.92, 7.84], [0.0, 2.71, 9.64], [0.0, 4.57, 10.25], [1.73, 1.33, 10.17], [3.46, 6.44, 10.84], [1.73, 1.89, 12.41], [1.73, 3.76, 13.1], [0.0, 0.53, 13.1], [1.73, 5.63, 13.79], [0.0, 1.14, 15.33], [0.0, 3.01, 16.01], [1.73, 6.24, 16.01], [0.0, 4.88, 16.7], [1.73, 0.39, 18.24], [1.73, 2.26, 18.93], [0.0, 5.49, 18.93], [1.73, 4.12, 19.61], [0.0, 6.1, 21.16], [0.0, 1.5, 21.84], [1.73, 4.74, 21.84], [0.0, 3.37, 22.53], [1.73, 5.34, 24.07], [1.73, 0.71, 24.77], [3.46, 3.96, 24.72], [1.73, 2.57, 25.45], [3.46, 4.58, 26.93], [3.46, 6.44, 27.63], [1.73, 3.22, 27.6], [3.46, 1.81, 28.47], [3.46, 3.83, 49.24], [1.73, 1.1, 49.19], [1.72, 4.88, 48.31], [3.46, 1.87, 48.47], [3.46, 5.96, 47.85], [1.73, 3.09, 47.45], [3.46, 1.58, 46.37], [1.72, 5.25, 46.14], [1.72, 2.8, 45.42], [3.46, 6.17, 45.55], [3.45, 3.72, 44.89], [1.73, 0.92, 44.59], [3.46, 5.84, 43.46], [1.72, 3.1, 43.14], [1.72, 0.67, 42.53], [3.46, 3.99, 42.58], [3.46, 1.57, 41.98], [1.72, 5.29, 41.65], [3.46, 3.75, 40.52], [1.72, 1.01, 40.2], [1.72, 5.04, 39.59], [3.46, 1.89, 39.63], [3.46, 5.94, 39.03], [1.72, 3.19, 38.71], [3.46, 1.65, 37.58], [1.72, 5.38, 37.26], [1.72, 2.95, 36.65], [3.46, 6.27, 36.69], [3.46, 3.85, 36.09], [1.72, 1.1, 35.77], [3.45, 6.0, 34.65], [1.73, 3.25, 34.32], [1.73, 0.86, 33.71], [3.46, 4.13, 33.74], [3.46, 1.71, 33.15], [1.72, 5.45, 32.85], [3.46, 3.86, 31.7], [1.73, 1.15, 31.2], [1.73, 5.19, 30.84], [3.46, 2.09, 30.56], [3.46, 5.94, 30.08], [1.73, 3.42, 29.83]], "relaxed_positions_A": [[1.73, 3.6, 6.76], [1.73, 5.49, 7.29], [3.46, 2.37, 7.39], [1.73, 0.92, 7.84], [0.0, 2.71, 9.64], [0.0, 4.57, 10.25], [1.73, 1.33, 10.17], [3.46, 6.44, 10.84], [1.73, 1.89, 12.41], [1.73, 3.76, 13.1], [0.0, 0.53, 13.1], [1.73, 5.63, 13.79], [0.0, 1.14, 15.33], [0.0, 3.01, 16.01], [1.73, 6.24, 16.01], [0.0, 4.88, 16.7], [1.73, 0.39, 18.24], [1.73, 2.26, 18.93], [0.0, 5.49, 18.93], [1.73, 4.12, 19.61], [0.0, 6.1, 21.16], [0.0, 1.5, 21.84], [1.73, 4.74, 21.84], [0.0, 3.37, 22.53], [1.73, 5.34, 24.06], [1.73, 0.71, 24.77], [3.46, 3.97, 24.73], [1.73, 2.57, 25.44], [3.46, 4.59, 26.92], [3.46, 6.45, 27.63], [1.73, 3.22, 27.59], [3.46, 1.82, 28.45], [3.46, 3.86, 49.21], [1.73, 1.13, 49.16], [1.73, 4.91, 48.29], [3.46, 1.9, 48.44], [3.46, 5.99, 47.82], [1.73, 3.12, 47.42], [3.46, 1.61, 46.35], [1.73, 5.28, 46.11], [1.72, 2.83, 45.39], [3.46, 6.2, 45.53], [3.46, 3.75, 44.86], [1.73, 0.95, 44.56], [3.46, 5.87, 43.43], [1.73, 3.13, 43.12], [1.73, 0.7, 42.51], [3.46, 4.02, 42.55], [3.46, 1.6, 41.95], [1.73, 5.32, 41.62], [3.46, 3.78, 40.49], [1.73, 1.04, 40.17], [1.73, 5.08, 39.56], [3.46, 1.92, 39.61], [3.46, 5.97, 39.01], [1.73, 3.22, 38.68], [3.46, 1.68, 37.55], [1.73, 5.41, 37.23], [1.73, 2.98, 36.62], [3.46, 6.3, 36.67], [3.46, 3.88, 36.07], [1.73, 1.13, 35.74], [3.46, 6.03, 34.62], [1.73, 3.25, 34.27], [1.73, 0.89, 33.69], [3.46, 4.17, 33.73], [3.46, 1.7, 33.05], [1.73, 5.47, 32.83], [3.46, 3.88, 31.69], [1.73, 1.13, 31.14], [1.73, 5.2, 30.82], [3.46, 2.11, 30.57], [3.46, 5.92, 30.02], [1.73, 3.42, 29.82]], "largest_force_eV_per_A": 0.077}, "run_times": ["structure search with the learned potential PET-MAD and D3 (74 atoms): 222 s on 16 vCPUs (AMD EPYC).", "r²SCAN+rVV10 potentials and edges of a bulk crystal in our DFT code, 2 runs (4 to 6 atoms): 4 s each on 16 vCPUs (AMD EPYC).", "HSE06 band edges of a bulk crystal in our DFT code, 2 runs (4 to 6 atoms): 6 to 7 s each on 16 vCPUs (AMD EPYC).", "r²SCAN+rVV10 relaxation of a slab in our DFT code, 3 runs (32 to 74 atoms): 51 to 260 s each on 16 vCPUs (AMD EPYC, Intel Xeon).", "r²SCAN+rVV10 single point of a slab in our DFT code, 3 runs (32 to 74 atoms): 17 to 75 s each on 16 vCPUs (AMD EPYC, Intel Xeon)."]}